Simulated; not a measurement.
{"series": "C at the Σ5 (210)[001] symmetric tilt boundary of fcc metals", "what_changes": "the host", "about": "These values are gathered from the members' own records, and the series may have further members that aren't given here. A pair of members is compared in the methods that have both. The methods disagree on it if two put it in opposite orders, each by more than any stated margin, and it's otherwise too close to tell if one is within that margin. Signs are counted likewise. A percentage is null where the mean size is within the margin. Agreement between methods doesn't show that they're right.", "quantities": [{"quantity": "segregation energy, in eV: the guest's lowest form at the boundary less its lowest in the bulk, so negative where it's bound", "methods_and_checks": ["r²SCAN relaxations, from a learned potential's search, with the other methods as single points on those structures, scaled to their own lattices. They're at 0 K, with one guest in a small periodic cell. In our tests on 14 cases in metals, twice the area moved the lowest segregation energy by 0.04 eV on average (6% of the mean size, and at most 0.20 eV), and the change in the work of separation by 0.05 eV on average (5% of the mean size, and at most 0.39 eV). Harder searches on other potentials found a form over 0.05 eV lower, in the bulk or at the boundary, in none of 40 random cases, and on the faces in 1 of 40. This sort missed its lab check, of segregation energies in metals. Differences between guests' enthalpies in one metal were off by 0.43 eV, or 139% of their measured size. The median of three of our higher-energy boundaries stood for a polycrystal. Ours is the lowest site's energy at 0 K, while a measurement is made hot, and averages over many sites."], "members": [{"member": "Cu", "r²SCAN": -0.82, "PBEsol": -0.87, "RPBE": -0.53}, {"member": "Rh", "r²SCAN": -1.05, "PBEsol": -1.09, "RPBE": -0.89}, {"member": "Ag", "r²SCAN": -0.34, "PBEsol": -0.44, "RPBE": -0.2}, {"member": "Ir", "r²SCAN": -1.7, "PBEsol": -1.71, "RPBE": -1.52}, {"member": "Au", "r²SCAN": -0.7, "PBEsol": -0.82, "RPBE": -0.6}], "agreement": {"margin": 0.05, "all methods": {"on_each_member's_sign": {"agree": 5, "disagree": 0}, "on_each_pair's_order": {"agree": 9, "disagree": 1}}, "PBEsol against r²SCAN": {"on_each_member's_sign": {"agree": 5, "disagree": 0}, "on_each_pair's_order": {"agree": 9, "disagree": 0, "too_close_to_tell": 1}, "mean_difference": -0.064, "mean_absolute_difference_as_percent_of_the_mean_size": 6.9, "mean_absolute_difference_in_changes_between_members_as_percent_of_their_mean_size": 9.1}, "RPBE against r²SCAN": {"on_each_member's_sign": {"agree": 5, "disagree": 0}, "on_each_pair's_order": {"agree": 9, "disagree": 1}, "mean_difference": 0.174, "mean_absolute_difference_as_percent_of_the_mean_size": 18.9, "mean_absolute_difference_in_changes_between_members_as_percent_of_their_mean_size": 13.7}}}, {"quantity": "change in the ideal work of separation, in eV for each guest, when the boundary is parted into two free faces, with the guest in its lowest form on or just under either face", "methods_and_checks": ["r²SCAN relaxations, from a learned potential's search, with the other methods as single points on those structures, scaled to their own lattices. They're at 0 K, with one guest in a small periodic cell. In our tests on 14 cases in metals, twice the area moved the lowest segregation energy by 0.04 eV on average (6% of the mean size, and at most 0.20 eV), and the change in the work of separation by 0.05 eV on average (5% of the mean size, and at most 0.39 eV). Harder searches on other potentials found a form over 0.05 eV lower, in the bulk or at the boundary, in none of 40 random cases, and on the faces in 1 of 40. This sort passed its lab check, of the sign of a guest's effect on cohesion in metals. Most of those measurements are loose, and the size of the change is unchecked."], "members": [{"member": "Cu", "r²SCAN": 0.11, "PBEsol": 0.17, "RPBE": 0.03}, {"member": "Rh", "note": "In r²SCAN, on the faces, the cell without the guest is magnetic, which may be an artefact.", "r²SCAN": -0.27, "PBEsol": -0.22, "RPBE": -0.27}, {"member": "Ag", "r²SCAN": 0.0, "PBEsol": 0.0, "RPBE": -0.04}, {"member": "Ir", "note": "So its faces are metastable, and the value of a guest that disturbs them is unsure by up to about 0.5 eV.", "r²SCAN": -1.29, "PBEsol": -1.13, "RPBE": -1.16}, {"member": "Au", "r²SCAN": -0.4, "PBEsol": -0.39, "RPBE": -0.37}], "agreement": {"margin": 0.05, "all methods": {"on_each_member's_sign": {"agree": 3, "disagree": 0, "too_close_to_tell": 2}, "on_each_pair's_order": {"agree": 10, "disagree": 0}}, "PBEsol against r²SCAN": {"on_each_member's_sign": {"agree": 4, "disagree": 0, "too_close_to_tell": 1}, "on_each_pair's_order": {"agree": 10, "disagree": 0}, "mean_difference": 0.056, "mean_absolute_difference_as_percent_of_the_mean_size": 13.5, "mean_absolute_difference_in_changes_between_members_as_percent_of_their_mean_size": 11.6}, "RPBE against r²SCAN": {"on_each_member's_sign": {"agree": 3, "disagree": 0, "too_close_to_tell": 2}, "on_each_pair's_order": {"agree": 10, "disagree": 0}, "mean_difference": 0.008, "mean_absolute_difference_as_percent_of_the_mean_size": 13.5, "mean_absolute_difference_in_changes_between_members_as_percent_of_their_mean_size": 15.3}}}]}